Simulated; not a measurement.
{"material": "P4/mbm Hf₃Ge₂(110) on I-42d CuBSe₂(110)", "family": "metals on semiconductors and insulators", "design": {"substrate": "CuBSe2", "film": "Hf3Ge2", "fit": 1}, "method": "One abrupt interface between two stoichiometric slabs in vacuum, at 0 K, with the film strained to the substrate. Indices are on the axes of each space group's standard setting. Each crystal was relaxed beforehand in r²SCAN+rVV10 in VASP. The learned potential PET-MAD ranked its faces and endings, and with D3 chose the arrangement, and but for magnetic metals and some other magnets set the film's thinning and inner displacements and each slab's far face, which DFT holds as they are. r²SCAN+rVV10 in our DFT code (PAW, 480 eV, dipole correction) relaxed up to 6 Å on each side of the interface, and the same atoms of each slab alone, for up to three pairs of endings. The values are those of the pair with the highest work of separation less the cost of its two cuts, which is the potential's less what the bare slabs gain in DFT. Band edges are those of the unstrained bulk crystals in HSE06, plus any spin–orbit shift from r²SCAN in VASP, lined up by the atoms' potentials in each slab's middle, and followed to the interface along any field there.", "check_against_measurements": {"summary": "The barriers were compared with published measurements on 249 pairs, whatever face was measured and with a pair's two barriers related by its measured gap, and were 0.45 eV off for electrons and 0.53 for holes (root mean square), with the largest misses on wide gaps. Their differences between two substrates under one metal beat predicting none, though for electrons only narrowly without the gaps of over 5 eV, but those between two metals on one substrate didn't: they were 0.44 eV off against 0.38, though 70% of those measured at 0.2 eV or more had the right sign. The works were compared with those of 62 pairs, mostly from liquid drops on ceramics or glass and then raised by 28% (the median by which the solid metals' calculated surface energies exceed their liquids' measured surface tensions), and were 0.76 J/m² too high on average, most of all on nitrides, SiC and diamond, and their differences were worse than predicting none (1.04 against 0.54 J/m²). The dipole is unchecked. Where two metals' barriers were calculated to differ by 0.65 eV or more, the measured difference was typically a third of that, so a ranking of metals is the calculation's, and may not hold in real contacts. The 25 electron barriers that were calculated at 0.6 eV or less, with 1.5 eV or more for holes, were 0.5 eV too low on average. About a fifth of the library was added after this comparison: most of its magnets, ordered alloys and semimetals, every crystal of over 24 atoms, and those with Pr, Nd or a noble gas. Eleven electron barriers with those metals, seven of them Cr's, were then 0.77 eV off, or 0.43 without Cr on BN, which was 2.2 eV too low. Three more were stopped unfinished.", "properties": {"electron barrier": {"bar": "missed, with an error in a change of substrate of 0.63 eV, against a bar of 0.40 and 1.31 for predicting no change", "least_change_taken_as_resolved": "0.65 eV"}, "hole barrier": {"bar": "missed, with an error in a change of substrate of 0.80 eV, against a bar of 0.40 and 1.71 for predicting no change", "least_change_taken_as_resolved": "0.8 eV"}}, "failed": {"a barrier's change between two metals on one substrate": "an error of 0.44 eV, against a bar of 0.40 and 0.38 for predicting no change", "work of separation": "an error in a change of 1.04 J/m², against a bar of 0.45 and 0.54 for predicting no change"}}, "known_limit": "Against measurements of liquid metals on crystals with a gap, this method's works of separation did worse than predicting no change. They are those of ideal, clean faces, and can be many times the measured ones, above all on diamond, SiC and nitrides. Our DFT code often warns that a k-mesh, which is shifted off Γ, lacks the crystal's symmetry. For 107 bulk crystals with that warning, the HSE06 gaps were within 0.1 eV of VASP's. Its effect on the slabs is untested.", "warnings": ["Nothing tests how far the two crystals would react in time, or whether this interface could be grown. Other faces, endings or oxygen contents can give very different values."], "caution": "Some of these results are doubtful; see the notes after them.", "substrate": {"formula": "CuBSe2", "space_group": "I-42d", "lattice_lengths_A": [5.273, 5.273, 9.643], "face": "(110)", "cells_in_the_ending": 1, "outer_planes_before_relaxing": "CuBSe, Se at 0.3 Å, CuBSe at 2.0 Å, Se at 2.2 Å", "on_the_relaxed_bare_face": "each element's outermost atom lies at a depth of 0.0 Å for Se, 0.9 Å for Cu and 1.1 Å for B", "hse06_gap_eV": 2.34, "r2scan_rvv10_gap_without_spin_orbit_coupling_eV": 1.66, "spin_orbit_coupling_included": true, "bare_ionisation_energy_eV": 5.45, "bare_electron_affinity_eV": 3.1}, "film": {"formula": "Hf3Ge2", "space_group": "P4/mbm", "lattice_lengths_A": [7.088, 7.088, 3.684], "face": "(110)", "cells_in_the_ending": 1, "outer_planes_before_relaxing": "Ge, Hf at 0.4 Å, Hf₂ at 1.2 Å, Hf at 2.0 Å", "on_the_relaxed_bare_face": "each element's outermost atom lies at a depth of 0.0 Å for Ge and 0.6 Å for Hf", "note": "The lattice lengths are the unstrained crystal's, and the bare levels the strained film's.", "bare_work_function_eV": 4.49}, "fit": "2 cells of Hf₃Ge₂(110) on 2 of CuBSe₂(110), with [001] along [1-10], in 71.9 Å² and 140 atoms; the film is strained by +1.2% and −3.8% in the plane and +1.4% along its normal", "values": {"electron_barrier_eV": 1.62, "hole_barrier_eV": 0.72, "work_of_separation_J_per_m2": 2.43, "shortest_distance_across_A": 2.11, "interface_dipole_eV": -0.24}, "standard_errors": {}, "definitions": {"electron_barrier_eV": "The substrate's conduction edge less the Fermi level.", "hole_barrier_eV": "The Fermi level less the substrate's valence edge.", "work_of_separation_J_per_m2": "The energy to part the interface into two relaxed slabs, with the film still strained.", "shortest_distance_across_A": "The shortest distance between an atom of the substrate and one of the film.", "interface_dipole_eV": "How far joining raises the film's levels against the substrate's, from where a common vacuum level puts them."}, "search": ["the learned potential PET-MAD, with D3's dispersion, relaxed 32 placings of 3 pairs of endings, and has a work of separation of 2.38 J/m² for this one", "CuBSe₂ ends, before relaxing and in one cell of its face, in CuBSe, Se at 0.3 Å, CuBSe at 2.0 Å, Se at 2.2 Å", "Hf₃Ge₂ ends, before relaxing and in one cell of its face, in Ge, Hf at 0.4 Å, Hf₂ at 1.2 Å, Hf at 2.0 Å"], "other_endings": ["in the same DFT with Hf₃Ge₂ ending in Hf₂Ge₂, Ge at 1.3 Å, Hf at 1.7 Å, Hf₂ at 2.5 Å, which ranks 1.21 J/m² behind: electron barrier 1.29 eV, hole barrier 1.06 eV, dipole −0.06 eV and work of separation 1.22 J/m², with a bare work function of 4.33 eV for Hf₃Ge₂ and Ge–B nearest across (its joined cell's furthest atom, of Cu, moved 1.02 Å)", "in the same DFT with Hf₃Ge₂ ending in HfGe, Ge at 1.3 Å, Hf at 1.7 Å, Hf₂ at 2.5 Å (the cut goes through a plane of Hf₂Ge₂, and leaves it partly filled, with HfGe), which ranks 1.29 J/m² behind: electron barrier 1.41 eV, hole barrier 0.94 eV, dipole −0.25 eV and work of separation 1.07 J/m², with a bare work function of 4.25 eV for Hf₃Ge₂ and Ge–B nearest across (its joined cell's furthest atom, of Se, moved 0.94 Å)"], "bonding": "shortest distance across 2.11 Å (Ge–B, the film's atom first); contacts within 1.17 times their covalent radii and 0.7 Å of both atoms' shortest: Ge–B 2.8 per nm² at 2.11 Å, Hf–B 8.3 per nm² at 2.33–2.73 Å, Ge–Se 2.8 per nm² at 2.42–2.46 Å, Ge–Cu 5.6 per nm² at 2.48–2.79 Å, Hf–Cu 11.1 per nm² at 2.60–3.00 Å, Hf–Se 11.1 per nm² at 2.65–2.90 Å", "structure": {"cell_A": [[4.562, 5.899, 0.0], [-7.628, 5.899, 0.0], [0.0, 0.0, 46.08]], "symbols": "Se Cu B Se Se Cu B Se Se Cu B Se Se Cu B Se Se Cu B Se Se Cu B Se Se Cu B Se Se Cu B Se Se Cu B Se Se Cu B Se Se Cu B Se Se Cu B Se Se Cu B Se Se Cu B Se Se Cu B Se Se Cu B Se Se Cu B Se Se Cu B Se Se Cu B Se Se Cu B Se Hf Hf Ge Ge Ge Hf Hf Hf Hf Ge Hf Hf Ge Ge Ge Hf Hf Hf Hf Ge Hf Hf Ge Ge Ge Hf Hf Hf Hf Ge Hf Hf Ge Ge Ge Hf Hf Hf Hf Ge Hf Hf Ge Ge Ge Hf Hf Hf Hf Ge Hf Hf Ge Ge Ge Hf Hf Hf Hf Ge", "substrate_atoms": 80, "positions_from_the_learned_potential_A": [[-2.4, 6.85, 6.72], [-4.2, 5.71, 7.65], [-2.07, 8.46, 7.72], [1.32, 3.39, 7.38], [-3.29, 9.52, 8.92], [-1.66, 6.12, 8.89], [-5.27, 8.84, 9.1], [-5.45, 6.77, 9.3], [1.47, 3.82, 10.8], [-2.26, 8.86, 10.98], [-4.59, 5.89, 10.97], [-2.6, 6.51, 11.11], [-5.64, 6.5, 12.65], [2.28, 2.95, 12.83], [-1.53, 5.9, 12.83], [-3.15, 9.72, 13.0], [-2.38, 6.77, 14.52], [-4.58, 5.9, 14.69], [-2.3, 8.85, 14.69], [1.22, 3.55, 14.86], [-3.36, 9.45, 16.38], [-1.53, 5.9, 16.55], [2.28, 2.95, 16.55], [-5.43, 6.77, 16.73], [1.43, 3.82, 18.25], [-2.3, 8.85, 18.42], [-4.58, 5.9, 18.42], [-2.59, 6.5, 18.59], [-5.66, 6.48, 20.09], [2.07, 2.97, 20.39], [-1.53, 5.93, 20.27], [-3.21, 9.67, 20.51], [-2.35, 6.77, 22.0], [-4.55, 5.95, 22.09], [-2.25, 8.84, 22.16], [1.27, 3.57, 22.53], [-3.04, 9.19, 24.11], [4.2, 6.14, 25.11], [1.33, 3.58, 25.62], [-5.42, 6.41, 24.3], [-0.87, 0.95, 6.72], [1.89, 5.71, 7.65], [-0.53, 2.56, 7.72], [-0.21, 9.29, 7.38], [-1.76, 3.62, 8.92], [-0.13, 0.22, 8.89], [-3.74, 2.94, 9.1], [0.65, 6.77, 9.3], [-4.63, 3.82, 10.8], [-0.73, 2.96, 10.98], [1.51, 5.89, 10.97], [3.5, 6.51, 11.11], [0.46, 6.5, 12.65], [-3.81, 2.95, 12.83], [-0.0, 0.0, 12.83], [-1.61, 3.82, 13.0], [-0.85, 0.87, 14.52], [1.51, 5.9, 14.69], [-0.77, 2.95, 14.69], [-0.31, 9.45, 14.86], [-1.83, 3.55, 16.38], [-0.0, 0.0, 16.55], [-3.81, 2.95, 16.55], [0.67, 6.77, 16.73], [-4.66, 3.82, 18.25], [-0.77, 2.95, 18.42], [1.51, 5.9, 18.42], [3.5, 6.5, 18.59], [0.46, 6.53, 20.08], [0.74, 8.86, 20.33], [-3.08, 11.73, 20.29], [-1.62, 3.84, 20.42], [-0.68, 0.9, 22.0], [1.7, 5.83, 21.95], [-0.27, 2.89, 21.59], [-0.31, 9.51, 22.37], [-2.13, 3.68, 23.78], [-1.23, 5.54, 25.08], [0.52, 8.87, 24.32], [0.4, 6.82, 23.79], [0.29, 9.09, 39.09], [-2.46, 11.21, 39.09], [0.61, 6.49, 39.36], [2.57, 4.97, 39.36], [-2.22, 8.67, 38.12], [2.73, 7.2, 37.68], [-4.12, 10.14, 36.75], [-0.33, 7.21, 36.74], [-1.08, 10.15, 36.0], [1.59, 5.73, 35.59], [4.03, 6.2, 34.23], [1.43, 8.21, 34.23], [-3.22, 9.45, 34.23], [-1.23, 7.91, 34.23], [1.59, 5.73, 32.91], [-1.08, 10.15, 32.49], [-0.32, 7.2, 31.69], [-4.13, 10.16, 31.69], [2.73, 7.2, 30.89], [-2.22, 8.68, 30.5], [0.18, 9.17, 29.21], [-2.38, 11.15, 29.13], [0.61, 6.55, 29.17], [2.57, 4.93, 29.13], [-2.21, 8.63, 27.81], [2.82, 7.15, 27.45], [-4.26, 9.91, 26.6], [-0.1, 7.43, 26.54], [-1.17, 10.17, 25.82], [1.72, 5.64, 25.41], [-1.99, 6.14, 39.09], [-4.74, 8.26, 39.09], [-1.68, 3.54, 39.36], [0.29, 2.02, 39.36], [-4.5, 5.72, 38.12], [0.45, 4.25, 37.68], [-6.4, 7.19, 36.75], [-2.61, 4.26, 36.74], [-3.37, 7.2, 36.0], [-0.69, 2.78, 35.59], [1.75, 3.25, 34.23], [-0.85, 5.26, 34.23], [-5.5, 6.5, 34.23], [-3.51, 4.96, 34.23], [-0.69, 2.78, 32.91], [-3.36, 7.2, 32.49], [-2.6, 4.25, 31.69], [-6.41, 7.21, 31.69], [0.45, 4.25, 30.89], [-4.51, 5.72, 30.5], [-2.06, 6.19, 29.18], [-4.62, 8.18, 29.22], [-1.74, 3.52, 29.16], [0.33, 2.03, 29.15], [-4.48, 5.7, 27.83], [0.28, 4.39, 27.53], [-6.21, 7.43, 26.64], [-2.79, 3.98, 26.53], [-3.29, 7.11, 25.83], [-0.58, 2.74, 25.41]], "relaxed_positions_A": [[-2.4, 6.85, 6.72], [-4.2, 5.71, 7.65], [-2.07, 8.46, 7.72], [1.32, 3.39, 7.38], [-3.29, 9.52, 8.92], [-1.66, 6.12, 8.89], [-5.27, 8.84, 9.1], [-5.45, 6.77, 9.3], [1.47, 3.82, 10.8], [-2.26, 8.86, 10.98], [-4.59, 5.89, 10.97], [-2.6, 6.51, 11.11], [-5.64, 6.5, 12.65], [2.28, 2.95, 12.83], [-1.53, 5.9, 12.83], [-3.15, 9.72, 13.0], [-2.38, 6.77, 14.52], [-4.58, 5.9, 14.69], [-2.3, 8.85, 14.69], [1.22, 3.55, 14.86], [-3.36, 9.45, 16.38], [-1.53, 5.9, 16.55], [2.28, 2.95, 16.55], [-5.43, 6.77, 16.73], [1.43, 3.82, 18.25], [-2.3, 8.85, 18.42], [-4.58, 5.9, 18.42], [-2.59, 6.5, 18.59], [-5.66, 6.48, 20.08], [2.06, 2.97, 20.42], [-1.52, 5.92, 20.28], [-3.22, 9.67, 20.5], [-2.33, 6.76, 22.0], [-4.54, 5.94, 22.06], [-2.24, 8.84, 22.15], [1.3, 3.59, 22.54], [-3.05, 9.17, 24.11], [4.15, 6.15, 25.25], [1.28, 3.61, 25.57], [-5.38, 6.39, 24.29], [-0.87, 0.95, 6.72], [1.89, 5.71, 7.65], [-0.53, 2.56, 7.72], [-0.21, 9.29, 7.38], [-1.76, 3.62, 8.92], [-0.13, 0.22, 8.89], [-3.74, 2.94, 9.1], [0.65, 6.77, 9.3], [-4.63, 3.82, 10.8], [-0.73, 2.96, 10.98], [1.51, 5.89, 10.97], [3.5, 6.51, 11.11], [0.46, 6.5, 12.65], [-3.81, 2.95, 12.83], [0.0, 0.0, 12.83], [-1.61, 3.82, 13.0], [-0.85, 0.87, 14.52], [1.51, 5.9, 14.69], [-0.77, 2.95, 14.69], [-0.31, 9.45, 14.86], [-1.83, 3.55, 16.38], [0.0, 0.0, 16.55], [-3.81, 2.95, 16.55], [0.67, 6.77, 16.73], [-4.66, 3.82, 18.25], [-0.77, 2.95, 18.42], [1.51, 5.9, 18.42], [3.5, 6.5, 18.59], [0.46, 6.53, 20.09], [0.75, 8.86, 20.34], [-3.09, 11.73, 20.29], [-1.59, 3.84, 20.44], [-0.65, 0.92, 21.98], [1.71, 5.86, 21.99], [-0.17, 2.89, 21.53], [-0.32, 9.51, 22.37], [-2.16, 3.72, 23.84], [-1.06, 5.4, 25.3], [0.51, 8.85, 24.35], [0.37, 6.83, 23.83], [0.28, 9.09, 39.15], [-2.47, 11.22, 39.15], [0.59, 6.49, 39.42], [2.56, 4.97, 39.43], [-2.24, 8.68, 38.19], [2.71, 7.2, 37.75], [-4.13, 10.15, 36.82], [-0.34, 7.21, 36.81], [-1.1, 10.15, 36.07], [1.58, 5.73, 35.65], [4.02, 6.2, 34.3], [1.42, 8.21, 34.3], [-3.23, 9.45, 34.3], [-1.24, 7.91, 34.3], [1.58, 5.73, 32.98], [-1.1, 10.16, 32.56], [-0.33, 7.2, 31.76], [-4.14, 10.16, 31.76], [2.72, 7.2, 30.96], [-2.23, 8.69, 30.54], [0.18, 9.17, 29.23], [-2.39, 11.15, 29.18], [0.59, 6.53, 29.22], [2.57, 4.93, 29.21], [-2.22, 8.62, 27.85], [2.8, 7.15, 27.52], [-4.3, 9.89, 26.62], [-0.1, 7.46, 26.57], [-1.2, 10.21, 25.88], [1.72, 5.67, 25.48], [-2.0, 6.14, 39.15], [-4.75, 8.27, 39.15], [-1.69, 3.54, 39.42], [0.28, 2.02, 39.43], [-4.52, 5.73, 38.19], [0.43, 4.26, 37.75], [-6.42, 7.2, 36.82], [-2.62, 4.26, 36.81], [-3.38, 7.2, 36.07], [-0.7, 2.78, 35.65], [1.74, 3.25, 34.3], [-0.86, 5.26, 34.3], [-5.51, 6.5, 34.3], [-3.52, 4.96, 34.3], [-0.7, 2.78, 32.98], [-3.38, 7.21, 32.56], [-2.61, 4.25, 31.76], [-6.42, 7.21, 31.76], [0.44, 4.25, 30.96], [-4.52, 5.72, 30.54], [-2.08, 6.2, 29.23], [-4.64, 8.19, 29.26], [-1.73, 3.54, 29.23], [0.32, 2.02, 29.22], [-4.48, 5.71, 27.87], [0.34, 4.34, 27.6], [-6.2, 7.46, 26.65], [-2.83, 3.96, 26.57], [-3.29, 7.08, 25.83], [-0.63, 2.71, 25.49]], "largest_force_eV_per_A": 0.029}, "notes_on_the_results": {"warnings": ["The joined cell has rearranged, moving an atom of B in CuBSe₂ by 2.0 Å, and another search could end elsewhere.", "The crystals have begun to react or mix, and the values include that. These atoms have lost at least half of their shortest bonds to their own crystal, and are bonded to the other: 1 Se of CuBSe₂ (from Cu to Hf), 1 Cu of CuBSe₂ (from Se to Ge), 1 B of CuBSe₂ (from Se to Ge) and 1 Se of CuBSe₂ (from B to Hf)."]}, "run_times": ["structure search with the learned potential PET-MAD and D3 (140 atoms): 382 s on 16 vCPUs (AMD EPYC).", "r²SCAN+rVV10 potentials and edges of a bulk crystal in our DFT code (8 atoms): 9 s on 16 vCPUs (AMD EPYC).", "HSE06 band edges of a bulk crystal in our DFT code (8 atoms): 15 s on 16 vCPUs (AMD EPYC).", "r²SCAN+rVV10 relaxation of a slab in our DFT code, 7 runs (60 to 140 atoms): 96 to 954 s each on 16 vCPUs (Intel Xeon).", "r²SCAN+rVV10 single point of a slab in our DFT code, 7 runs (60 to 140 atoms): 105 to 1,207 s each on 16 vCPUs (Intel Xeon)."]}